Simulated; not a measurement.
{"material": "P4₁2₁2 SiO₂(101) on C2/c Nb₂O₅(100)", "family": "junctions of semiconductors and insulators", "design": {"substrate": "Nb2O5", "film": "SiO2 P4_12_12", "fit": 1}, "method": "One abrupt interface between two stoichiometric slabs in vacuum, at 0 K, with the film strained to the substrate. Indices are on the axes of each space group's standard setting. Each crystal was relaxed beforehand in r²SCAN+rVV10 in VASP. The learned potential PET-MAD ranked its faces and endings, and with D3 chose the arrangement, and but for magnetic metals and some other magnets set the film's thinning and inner displacements and each slab's far face, which DFT holds as they are. r²SCAN+rVV10 in our DFT code (PAW, 480 eV, dipole correction) relaxed up to 6 Å on each side of the interface, and the same atoms of each slab alone, for up to three pairs of endings. The values are those of the pair with the highest work of separation less the cost of its two cuts, which is the potential's less what the bare slabs gain in DFT. That pair's bare film is then compared, by its shape, with a table, made once beforehand, of the substrates that this library's calculations relaxed for the same cut of its face. Here the most like of them lies clearly above the lowest in a cell that tiles this one, of those with no more paired anions. So the film is also started from that lowest slab, strained to fit, and relaxed and run in the same way as the search's. It ends 0.24 J/m² lower, so the work of separation, the film's bare levels and the dipole are that film's. The field that carries the film's band edges to the interface in the joined cell is still fitted with the search's own film. Band edges are those of the unstrained bulk crystals in HSE06, plus any spin–orbit shift, lined up by the atoms' potentials in each slab's middle, and followed to the interface along any field there. The spin–orbit shifts of Nb₂O₅ are from r²SCAN in VASP.", "check_against_measurements": {"summary": "The valence offsets were compared with published measurements on 103 pairs, whatever face was measured, and the conduction offsets on 40, many of them derived from measured gaps. They were 0.91 and 0.93 eV off (root mean square). Half of the valence offsets were within 0.38 eV, but 19 missed by over 1 eV, and the worst by 3.9 eV. Sorted afterwards, those with a face that is said to be made neutral by a partly filled plane, or with a warning of a field, did no better than predicting no change, and those with a gap of over 6 eV were about 1.2 eV off. The work and the dipole are unchecked. About a fifth of the library was added after this comparison: most of its magnets, ordered alloys and semimetals, every crystal of over 24 atoms, and those with Pr, Nd or a noble gas.", "properties": {"valence offset": {"bar": "missed, with a mean error in a change of 0.92 eV, against a bar of 0.35 and 1.76 for predicting no change", "least_change_taken_as_resolved": "0.95 eV"}, "conduction offset": {"bar": "missed, with a mean error in a change of 0.70 eV, against a bar of 0.35 and 1.42 for predicting no change", "least_change_taken_as_resolved": "0.95 eV"}}}, "known_limit": "Our DFT code often warns that a k-mesh, which is shifted off Γ, lacks the crystal's symmetry. For 107 bulk crystals with that warning, the HSE06 gaps were within 0.1 eV of VASP's. Its effect on the slabs is untested.", "warnings": ["Nothing tests how far the two crystals would react in time, or whether this interface could be grown. Other faces, endings or oxygen contents can give very different values."], "caution": "Some of these results are doubtful; see the notes after them.", "substrate": {"formula": "Nb2O5", "space_group": "C2/c", "lattice_lengths_A": [12.77, 4.868, 5.545], "face": "(100)", "cells_in_the_ending": 1, "outer_planes_before_relaxing": "O₂, Nb₂ at 0.8 Å, O₂ at 1.2 Å, O₂ at 2.5 Å", "on_the_relaxed_bare_face": "each element's outermost atom lies at a depth of 0.0 Å for O and 0.8 Å for Nb", "hse06_gap_eV": 4.1, "r2scan_rvv10_gap_without_spin_orbit_coupling_eV": 3.09, "spin_orbit_coupling_included": true, "bare_ionisation_energy_eV": 8.77, "bare_electron_affinity_eV": 4.67}, "film": {"formula": "SiO2", "space_group": "P4_12_12", "lattice_lengths_A": [4.954, 4.954, 6.855], "face": "(101)", "cells_in_the_ending": 1, "outer_planes_before_relaxing": "O, SiO at 1.5 Å, SiO₂ at 2.0 Å, SiO₂ at 2.5 Å", "on_the_relaxed_bare_face": "each element's outermost atom lies at a depth of 0.0 Å for O and 0.7 Å for Si", "note": "The lattice lengths are the unstrained crystal's, and the bare levels the strained film's.", "hse06_gap_eV": 7.56, "r2scan_rvv10_gap_without_spin_orbit_coupling_eV": 6.27, "spin_orbit_coupling_included": false, "bare_ionisation_energy_eV": 8.8, "bare_electron_affinity_eV": 1.24}, "fit": "2 cells of SiO₂(101) on 3 of Nb₂O₅(100), with [010] along [010], in 81.0 Å² and 246 atoms; the film is strained by −1.7% and −1.7% in the plane and −0.4% along its normal", "values": {"valence_offset_eV": -0.52, "conduction_offset_eV": 2.94, "work_of_separation_J_per_m2": 2.06, "shortest_distance_across_A": 1.63, "interface_dipole_eV": -0.49, "alignment": "straddling (type I), with the lower conduction edge in Nb₂O₅ and the higher valence edge in Nb₂O₅"}, "standard_errors": {}, "definitions": {"valence_offset_eV": "The film's valence edge less the substrate's.", "conduction_offset_eV": "The film's conduction edge less the substrate's.", "work_of_separation_J_per_m2": "The energy to part the interface into two relaxed slabs, with the film still strained.", "shortest_distance_across_A": "The shortest distance between an atom of the substrate and one of the film.", "interface_dipole_eV": "How far joining raises the film's levels against the substrate's, from where a common vacuum level puts them."}, "search": ["the learned potential PET-MAD, with D3's dispersion, relaxed 32 placings, and has a work of separation of 2.23 J/m² for this one, against its own bare slabs", "Nb₂O₅ ends, before relaxing and in one cell of its face, in O₂, Nb₂ at 0.8 Å, O₂ at 1.2 Å, O₂ at 2.5 Å", "SiO₂ ends, before relaxing and in one cell of its face, in O, SiO at 1.5 Å, SiO₂ at 2.0 Å, SiO₂ at 2.5 Å", "SiO₂ is chiral, and the search may have laid it in either hand"], "other_endings": [], "bonding": "shortest distance across 1.63 Å (Si–O, the film's atom first); contacts within 1.17 times their covalent radii and 0.7 Å of both atoms' shortest: Si–O 2.5 per nm² at 1.63–1.64 Å, O–Nb 2.5 per nm² at 1.92–1.93 Å", "structure": {"cell_A": [[4.868, 0.0, 0.0], [0.0, 16.634, 0.0], [0.0, 0.0, 51.2]], "symbols": "O O Nb Nb O O O O O O Nb Nb O O O O Nb Nb O O O O O O Nb Nb O O O O Nb Nb O O O O O O Nb Nb O O O O Nb Nb O O O O O O Nb Nb O O O O Nb Nb O O O O O O Nb Nb O O O O Nb Nb O O O O O O Nb Nb O O O O Nb Nb O O O O O O Nb Nb O O O O Nb Nb O O O O O O Nb Nb O O O O Nb Nb O O O O O O Nb Nb O O O Si O O Si O O Si O O Si O O Si O O Si O O Si O O Si O O Si O O Si O O Si O O Si O O Si O O Si O O Si O O Si O O Si O O Si O O Si O O Si O O Si O O Si O O Si O O Si O O Si O O Si O O Si O O Si O O Si O O Si O O Si O O Si O O Si O O Si O O Si O O Si O O Si O O Si O O Si O O Si O", "substrate_atoms": 126, "positions_from_the_learned_potential_A": [[0.14, 5.12, 6.5], [4.73, 2.35, 6.5], [1.08, 3.54, 7.3], [3.78, 0.77, 7.3], [2.33, 2.12, 7.29], [2.54, 4.9, 7.28], [4.35, 0.87, 9.09], [0.51, 3.64, 9.09], [2.71, 2.78, 10.43], [2.15, 5.55, 10.43], [3.68, 1.32, 10.83], [1.18, 4.09, 10.83], [4.52, 4.97, 11.64], [0.35, 2.2, 11.64], [2.79, 1.14, 12.73], [2.08, 3.91, 12.73], [3.61, 4.81, 13.54], [1.26, 2.03, 13.54], [4.59, 3.34, 13.93], [0.28, 0.57, 13.93], [1.95, 2.5, 15.26], [2.92, 5.27, 15.26], [0.28, 4.43, 16.6], [4.59, 1.66, 16.6], [1.26, 2.97, 16.99], [3.61, 0.19, 16.99], [2.08, 1.09, 17.8], [2.79, 3.86, 17.8], [0.36, 2.79, 18.89], [4.5, 0.02, 18.92], [1.16, 0.91, 19.76], [3.68, 3.68, 19.64], [2.18, 5.02, 20.09], [2.74, 2.22, 20.09], [4.48, 4.24, 21.32], [0.57, 1.32, 21.47], [2.47, 0.24, 23.03], [2.17, 3.33, 22.71], [3.96, 4.34, 23.08], [1.35, 1.85, 23.26], [4.52, 2.61, 23.72], [0.39, 5.3, 23.9], [0.14, 10.67, 6.5], [4.73, 7.89, 6.5], [1.08, 9.08, 7.3], [3.78, 6.31, 7.3], [2.33, 7.67, 7.29], [2.54, 10.44, 7.28], [4.35, 6.41, 9.09], [0.51, 9.19, 9.09], [2.71, 8.32, 10.43], [2.15, 11.09, 10.43], [3.68, 6.86, 10.83], [1.18, 9.64, 10.83], [4.52, 10.52, 11.64], [0.35, 7.74, 11.64], [2.79, 6.69, 12.73], [2.08, 9.46, 12.73], [3.61, 10.35, 13.54], [1.26, 7.58, 13.54], [4.59, 8.89, 13.93], [0.28, 6.12, 13.93], [1.95, 8.04, 15.26], [2.92, 10.82, 15.26], [0.28, 9.97, 16.6], [4.59, 7.2, 16.6], [1.26, 8.51, 16.99], [3.61, 5.74, 16.99], [2.08, 6.63, 17.8], [2.79, 9.4, 17.8], [0.36, 8.33, 18.91], [4.54, 5.59, 18.88], [1.19, 6.47, 19.72], [3.71, 9.23, 19.76], [2.13, 10.54, 20.1], [2.72, 7.75, 20.1], [4.32, 9.62, 21.46], [0.56, 6.9, 21.52], [2.78, 5.9, 23.24], [2.34, 8.57, 23.01], [3.51, 10.13, 23.24], [1.31, 7.02, 23.23], [0.21, 7.8, 24.67], [0.33, 10.91, 23.78], [0.14, 16.21, 6.5], [4.73, 13.44, 6.5], [1.08, 14.63, 7.3], [3.78, 11.86, 7.3], [2.33, 13.21, 7.29], [2.54, 15.99, 7.28], [4.35, 11.96, 9.09], [0.51, 14.73, 9.09], [2.71, 13.87, 10.43], [2.15, 0.01, 10.43], [3.68, 12.41, 10.83], [1.18, 15.18, 10.83], [4.52, 16.06, 11.64], [0.35, 13.29, 11.64], [2.79, 12.23, 12.73], [2.08, 15.0, 12.73], [3.61, 15.89, 13.54], [1.26, 13.12, 13.54], [4.59, 14.43, 13.93], [0.28, 11.66, 13.93], [1.95, 13.59, 15.26], [2.92, 16.36, 15.26], [0.28, 15.52, 16.6], [4.59, 12.75, 16.6], [1.26, 14.06, 16.99], [3.61, 11.28, 16.99], [2.08, 12.18, 17.8], [2.79, 14.95, 17.8], [0.33, 13.9, 18.89], [4.51, 11.11, 18.89], [1.19, 12.0, 19.66], [3.68, 14.79, 19.73], [2.14, 16.06, 20.11], [2.69, 13.33, 20.1], [4.28, 15.22, 21.53], [0.4, 12.53, 21.35], [2.69, 11.63, 22.74], [2.05, 14.21, 23.31], [3.51, 15.33, 23.25], [0.89, 12.62, 23.13], [4.45, 13.61, 23.9], [4.55, 16.11, 24.75], [0.11, 14.08, 44.7], [0.39, 13.11, 43.54], [0.03, 11.46, 43.65], [1.96, 12.99, 43.03], [2.1, 0.21, 42.72], [0.59, 0.6, 42.85], [3.06, 1.43, 42.87], [4.59, 2.0, 42.61], [4.42, 13.53, 42.14], [2.59, 15.46, 42.26], [2.86, 13.81, 42.02], [4.75, 10.72, 41.06], [2.36, 13.54, 40.52], [0.09, 1.89, 39.54], [4.59, 0.32, 39.56], [1.63, 2.08, 39.11], [1.93, 14.02, 39.06], [0.39, 14.47, 38.99], [2.82, 15.28, 38.59], [4.36, 15.73, 38.52], [4.07, 11.04, 38.48], [2.15, 12.79, 38.05], [2.53, 11.22, 38.05], [4.74, 16.23, 37.04], [2.3, 10.67, 36.55], [0.09, 15.67, 35.54], [4.58, 14.11, 35.54], [1.63, 15.86, 35.11], [1.93, 11.17, 35.06], [0.39, 11.62, 34.99], [2.82, 12.43, 34.6], [4.36, 12.88, 34.53], [4.07, 16.5, 34.48], [2.15, 1.62, 34.05], [2.53, 0.05, 34.05], [4.74, 13.38, 33.04], [2.3, 16.13, 32.56], [0.09, 12.82, 31.54], [4.58, 11.26, 31.54], [1.63, 13.01, 31.11], [1.93, 16.63, 31.07], [0.39, 0.45, 31.0], [2.82, 1.26, 30.6], [4.36, 1.71, 30.53], [4.07, 13.65, 30.49], [2.15, 15.4, 30.06], [2.52, 13.84, 30.03], [4.68, 2.18, 29.04], [2.3, 13.37, 28.49], [0.31, 1.75, 27.58], [0.15, 0.17, 27.31], [1.84, 2.26, 27.54], [2.09, 13.88, 26.96], [0.59, 14.34, 26.65], [3.03, 15.16, 26.64], [4.55, 15.63, 26.31], [4.5, 11.26, 26.73], [2.38, 12.62, 25.97], [2.95, 11.13, 26.3], [2.06, 1.9, 25.04], [0.11, 5.76, 44.7], [0.39, 4.79, 43.54], [0.03, 3.14, 43.65], [1.96, 4.67, 43.03], [2.1, 8.53, 42.72], [0.59, 8.92, 42.85], [3.06, 9.75, 42.87], [4.59, 10.32, 42.61], [4.42, 5.21, 42.14], [2.59, 7.14, 42.26], [2.86, 5.49, 42.02], [4.75, 2.4, 41.06], [2.36, 5.22, 40.52], [0.09, 10.21, 39.54], [4.59, 8.64, 39.56], [1.63, 10.4, 39.11], [1.93, 5.7, 39.06], [0.39, 6.16, 38.99], [2.82, 6.96, 38.59], [4.36, 7.42, 38.52], [4.07, 2.72, 38.48], [2.15, 4.47, 38.05], [2.53, 2.91, 38.05], [4.74, 7.91, 37.04], [2.3, 2.35, 36.55], [0.09, 7.36, 35.54], [4.58, 5.79, 35.54], [1.63, 7.54, 35.11], [1.93, 2.85, 35.06], [0.39, 3.3, 34.99], [2.82, 4.11, 34.6], [4.36, 4.56, 34.53], [4.07, 8.18, 34.48], [2.15, 9.94, 34.05], [2.53, 8.37, 34.05], [4.74, 5.06, 33.04], [2.3, 7.81, 32.56], [0.09, 4.5, 31.54], [4.58, 2.94, 31.54], [1.63, 4.69, 31.11], [1.93, 8.31, 31.07], [0.39, 8.77, 31.0], [2.82, 9.57, 30.6], [4.36, 10.03, 30.53], [4.07, 5.33, 30.49], [2.14, 7.09, 30.06], [2.54, 5.53, 30.02], [4.85, 10.49, 29.09], [2.45, 5.12, 28.46], [0.47, 10.18, 27.6], [0.11, 8.67, 27.17], [2.05, 10.48, 27.48], [2.27, 5.64, 26.92], [0.77, 6.16, 26.74], [3.21, 6.87, 26.43], [4.73, 7.39, 26.21], [4.26, 2.53, 26.51], [2.55, 4.35, 25.96], [2.69, 2.75, 26.25], [2.89, 10.12, 25.06]], "relaxed_positions_A": [[0.14, 5.12, 6.5], [4.73, 2.35, 6.5], [1.08, 3.54, 7.3], [3.78, 0.77, 7.3], [2.33, 2.12, 7.29], [2.54, 4.9, 7.28], [4.35, 0.87, 9.09], [0.51, 3.64, 9.09], [2.71, 2.78, 10.43], [2.15, 5.55, 10.43], [3.68, 1.32, 10.83], [1.18, 4.09, 10.83], [4.52, 4.97, 11.64], [0.35, 2.2, 11.64], [2.79, 1.14, 12.73], [2.08, 3.91, 12.73], [3.61, 4.81, 13.54], [1.26, 2.03, 13.54], [4.59, 3.34, 13.93], [0.28, 0.57, 13.93], [1.95, 2.5, 15.26], [2.92, 5.27, 15.26], [0.28, 4.43, 16.6], [4.59, 1.66, 16.6], [1.26, 2.97, 16.99], [3.61, 0.19, 16.99], [2.08, 1.09, 17.8], [2.79, 3.86, 17.8], [0.36, 2.79, 18.89], [4.5, 0.02, 18.92], [1.16, 0.92, 19.76], [3.68, 3.68, 19.65], [2.18, 5.02, 20.09], [2.74, 2.23, 20.09], [4.49, 4.24, 21.32], [0.56, 1.32, 21.46], [2.46, 0.23, 23.03], [2.19, 3.31, 22.69], [3.96, 4.34, 23.09], [1.35, 1.84, 23.26], [4.53, 2.62, 23.74], [0.38, 5.31, 23.9], [0.14, 10.67, 6.5], [4.73, 7.89, 6.5], [1.08, 9.08, 7.3], [3.78, 6.31, 7.3], [2.33, 7.67, 7.29], [2.54, 10.44, 7.28], [4.35, 6.41, 9.09], [0.51, 9.19, 9.09], [2.71, 8.32, 10.43], [2.15, 11.09, 10.43], [3.68, 6.86, 10.83], [1.18, 9.64, 10.83], [4.52, 10.52, 11.64], [0.35, 7.74, 11.64], [2.79, 6.69, 12.73], [2.08, 9.46, 12.73], [3.61, 10.35, 13.54], [1.26, 7.58, 13.54], [4.59, 8.89, 13.93], [0.28, 6.12, 13.93], [1.95, 8.04, 15.26], [2.92, 10.82, 15.26], [0.28, 9.97, 16.6], [4.59, 7.2, 16.6], [1.26, 8.51, 16.99], [3.61, 5.74, 16.99], [2.08, 6.63, 17.8], [2.79, 9.4, 17.8], [0.36, 8.34, 18.91], [4.54, 5.59, 18.88], [1.19, 6.48, 19.72], [3.71, 9.24, 19.75], [2.14, 10.55, 20.1], [2.71, 7.76, 20.11], [4.33, 9.62, 21.46], [0.54, 6.9, 21.51], [2.78, 5.89, 23.24], [2.35, 8.56, 23.0], [3.51, 10.13, 23.23], [1.31, 7.02, 23.22], [0.2, 7.81, 24.66], [0.32, 10.92, 23.79], [0.14, 16.21, 6.5], [4.73, 13.44, 6.5], [1.08, 14.63, 7.3], [3.78, 11.86, 7.3], [2.33, 13.21, 7.29], [2.54, 15.99, 7.28], [4.35, 11.96, 9.09], [0.51, 14.73, 9.09], [2.71, 13.87, 10.43], [2.15, 0.01, 10.43], [3.68, 12.41, 10.83], [1.18, 15.18, 10.83], [4.52, 16.06, 11.64], [0.35, 13.29, 11.64], [2.79, 12.23, 12.73], [2.08, 15.0, 12.73], [3.61, 15.89, 13.54], [1.26, 13.12, 13.54], [4.59, 14.43, 13.93], [0.28, 11.66, 13.93], [1.95, 13.59, 15.26], [2.92, 16.36, 15.26], [0.28, 15.52, 16.6], [4.59, 12.75, 16.6], [1.26, 14.06, 16.99], [3.61, 11.28, 16.99], [2.08, 12.18, 17.8], [2.79, 14.95, 17.8], [0.33, 13.9, 18.89], [4.51, 11.11, 18.9], [1.19, 12.01, 19.67], [3.68, 14.8, 19.73], [2.15, 16.07, 20.11], [2.69, 13.34, 20.09], [4.3, 15.22, 21.53], [0.4, 12.53, 21.35], [2.68, 11.62, 22.72], [2.06, 14.2, 23.3], [3.51, 15.33, 23.24], [0.89, 12.62, 23.14], [4.45, 13.62, 23.91], [4.57, 16.12, 24.73], [0.11, 14.08, 44.69], [0.39, 13.11, 43.53], [0.03, 11.46, 43.64], [1.96, 13.0, 43.02], [2.1, 0.21, 42.71], [0.59, 0.6, 42.83], [3.06, 1.44, 42.86], [4.59, 2.01, 42.6], [4.42, 13.53, 42.13], [2.59, 15.47, 42.25], [2.86, 13.82, 42.01], [4.75, 10.73, 41.05], [2.36, 13.55, 40.51], [0.09, 1.9, 39.53], [4.59, 0.33, 39.55], [1.64, 2.08, 39.1], [1.93, 14.02, 39.05], [0.39, 14.48, 38.98], [2.82, 15.28, 38.58], [4.37, 15.74, 38.51], [4.07, 11.04, 38.47], [2.15, 12.79, 38.04], [2.53, 11.23, 38.04], [4.74, 16.24, 37.03], [2.3, 10.67, 36.54], [0.09, 15.68, 35.53], [4.58, 14.11, 35.53], [1.64, 15.87, 35.1], [1.93, 11.17, 35.05], [0.39, 11.63, 34.98], [2.82, 12.43, 34.58], [4.37, 12.88, 34.52], [4.07, 16.51, 34.47], [2.15, 1.62, 34.04], [2.53, 0.06, 34.04], [4.74, 13.38, 33.03], [2.3, 16.14, 32.55], [0.09, 12.83, 31.53], [4.58, 11.26, 31.53], [1.64, 13.01, 31.1], [1.93, 16.64, 31.06], [0.39, 0.46, 30.99], [2.82, 1.26, 30.59], [4.37, 1.71, 30.52], [4.07, 13.65, 30.47], [2.15, 15.41, 30.04], [2.53, 13.84, 30.02], [4.69, 2.18, 29.04], [2.3, 13.37, 28.48], [0.31, 1.76, 27.57], [0.15, 0.18, 27.3], [1.85, 2.26, 27.53], [2.1, 13.88, 26.95], [0.59, 14.35, 26.65], [3.03, 15.16, 26.61], [4.55, 15.63, 26.29], [4.5, 11.26, 26.71], [2.38, 12.62, 25.96], [2.95, 11.13, 26.29], [2.08, 1.9, 25.03], [0.11, 5.76, 44.69], [0.39, 4.8, 43.53], [0.03, 3.14, 43.64], [1.96, 4.68, 43.02], [2.1, 8.53, 42.71], [0.59, 8.92, 42.83], [3.06, 9.75, 42.86], [4.59, 10.33, 42.6], [4.42, 5.22, 42.13], [2.59, 7.15, 42.25], [2.86, 5.5, 42.01], [4.75, 2.41, 41.05], [2.36, 5.23, 40.51], [0.09, 10.22, 39.53], [4.59, 8.65, 39.55], [1.64, 10.4, 39.1], [1.93, 5.71, 39.05], [0.39, 6.16, 38.98], [2.82, 6.97, 38.58], [4.37, 7.42, 38.51], [4.07, 2.72, 38.47], [2.15, 4.48, 38.04], [2.53, 2.91, 38.04], [4.74, 7.92, 37.03], [2.3, 2.35, 36.54], [0.09, 7.36, 35.53], [4.58, 5.8, 35.53], [1.64, 7.55, 35.1], [1.93, 2.85, 35.05], [0.39, 3.31, 34.98], [2.82, 4.11, 34.58], [4.37, 4.57, 34.52], [4.07, 8.19, 34.47], [2.15, 9.94, 34.04], [2.53, 8.38, 34.04], [4.74, 5.07, 33.03], [2.3, 7.82, 32.55], [0.09, 4.51, 31.53], [4.58, 2.94, 31.53], [1.64, 4.7, 31.1], [1.93, 8.32, 31.06], [0.39, 8.77, 30.99], [2.82, 9.58, 30.59], [4.37, 10.03, 30.52], [4.07, 5.34, 30.47], [2.14, 7.09, 30.04], [2.54, 5.53, 30.02], [4.85, 10.5, 29.08], [2.45, 5.12, 28.45], [0.47, 10.19, 27.59], [0.1, 8.68, 27.17], [2.05, 10.48, 27.48], [2.27, 5.64, 26.92], [0.77, 6.16, 26.73], [3.21, 6.87, 26.42], [4.73, 7.4, 26.21], [4.27, 2.55, 26.5], [2.54, 4.35, 25.95], [2.69, 2.75, 26.24], [2.87, 10.12, 25.05]], "largest_force_eV_per_A": 0.04}, "notes_on_the_results": {"warnings": ["Alone, the slab of Nb₂O₅ has states deep in its gap, as a face that isn't fully reconstructed does. Its bare levels, the dipole and the work may therefore be far from a real surface's, and so may the line-up where the crystals hardly bond.", "The slab of SiO₂ carries a field, by which its levels are put 0.32 eV higher at the interface than in its middle. The values are less sure for that.", "Alone, the slab of SiO₂ has states deep in its gap, as a face that isn't fully reconstructed does. Its bare levels, the dipole and the work may therefore be far from a real surface's, and so may the line-up where the crystals hardly bond.", "The crystals have begun to react or mix, and the values include that. These atoms have lost at least half of their shortest bonds to their own crystal, and are bonded to the other: 2 O of Nb₂O₅ (from Nb to Si).", "Alone, the slab of SiO₂ has rearranged, moving an atom of O by 2.7 Å. Its bare levels are that slab's, and the work is measured against it.", "The joined cell is the search's own, and wasn't started again from the lower bare film, so it may not be the lowest. A lower one would have a higher work, and could have another line-up and dipole.", "The comparison with measurements had each search's own bare slabs and joined cell, so it doesn't test a work that is found this way."]}, "run_times": ["structure search with the learned potential PET-MAD and D3 (246 atoms): 583 s on 16 vCPUs (Intel Xeon).", "r²SCAN+rVV10 potentials and edges of a bulk crystal in our DFT code, 2 runs (12 to 14 atoms): 4 to 8 s each on 16 vCPUs (AMD EPYC, Intel Xeon).", "HSE06 band edges of a bulk crystal in our DFT code, 2 runs (12 to 14 atoms): 8 to 19 s each on 16 vCPUs (AMD EPYC, Intel Xeon).", "r²SCAN+rVV10 relaxation of a slab in our DFT code, 3 runs (120 to 246 atoms): 130 to 473 s each on 16 vCPUs (AMD EPYC).", "r²SCAN+rVV10 single point of a slab in our DFT code, 3 runs (120 to 246 atoms): 57 to 365 s each on 16 vCPUs (AMD EPYC, Intel Xeon).", "r²SCAN+rVV10 relaxation of the film that starts from the table's slab in our DFT code (120 atoms): 204 s on 16 vCPUs (Intel Xeon).", "r²SCAN+rVV10 single point of the film that starts from the table's slab in our DFT code (120 atoms): 238 s on 16 vCPUs (Intel Xeon).", "HSE06 band edges of Nb₂O₅, at listed points and over the zone, in our DFT code (14 atoms): 18 s on 16 vCPUs (AMD EPYC).", "HSE06 band edges of SiO₂, at listed points and over the zone, in our DFT code (12 atoms): 13 s on 16 vCPUs (AMD EPYC)."]}